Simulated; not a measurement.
{"formula": "HfZr3Sb4", "space_group": "R3", "property": "orbital make-up of the electronic states", "method": {"name": "r²SCAN, with Löwdin's projections of the states", "program": "our DFT code", "known_error": "In our tests on 61 crystals, our DFT code and VASP agreed within 0.05 eV on a centre and 1 point on a share nine times in ten, but another choice of orbitals often changes a share by 10 to 60% of itself, and typically moves a centre by 0.1 eV, or by 0.3 for an early metal's d and 0.7 for a metal's p."}, "notes": ["Our DFT code projects the states on free atoms' orbitals, made orthogonal by Löwdin's method, and our own script averages over energy, so counts and shares are approximate.", "A shell's centre is the mean energy of the middle 80% of its filled states, over all its element's atoms, and its marks are the means around their 10% and 90% points. Its count includes its share of the bonds, so a formally empty shell has one too.", "Energies are from the Fermi level, and states are counted down to −17 eV. A shell may have gaps between its marks, so its centre is a mean and needn't be a level. Weight in a distant band can pull a mark far out, and the centre too.", "Densities of states are of both spins, and are converged to about 5%, except beside narrow peaks and in dips. Those at the Fermi level are averaged over about 0.1 eV, so beside a steep edge they take in its tail.", "The rest of the states lies in shells that aren't named, such as most elements' outer s, or in no orbital, as between the atoms. Most metals' empty p shells aren't projected on, so their neighbours' counts and shares take in part of that weight.", "These states are calculated without spin–orbit coupling, which would split Hf 5d and Sb 5p."], "values": {"filled_shells": {"Hf 5d": {"electrons_per_atom": 3.2, "centre_eV": -2.21, "lower_mark_eV": -7.1, "upper_mark_eV": -0.5}, "Zr 4d": {"electrons_per_atom": 3.2, "centre_eV": -2.07, "lower_mark_eV": -6.4, "upper_mark_eV": -0.4}, "Sb 5s": {"electrons_per_atom": 1.5, "centre_eV": -9.89, "lower_mark_eV": -11.2, "upper_mark_eV": -6.2}, "Sb 5p": {"electrons_per_atom": 3.5, "centre_eV": -3.32, "lower_mark_eV": -5.8, "upper_mark_eV": -1.3}}, "states_at_the_fermi_level_per_eV_per_atom": 0.42, "mean_states_per_eV_per_atom_in_ranges_from_the_fermi_level": {"−1.5 to 0 eV": 0.7, "−0.3 to 0 eV": 0.45, "0 to 0.3 eV": 0.37, "0 to 1.5 eV": 0.56}, "shares_at_the_fermi_level_percent": {"Zr 4d": 61, "Hf 5d": 18, "Sb 5p": 15, "Sb 5s": 2, "the rest": 5}, "states_at_the_fermi_level_per_eV_per_atom_of_its_element": {"Hf 5d": 0.59, "Zr 4d": 0.67, "Sb 5s": 0.014, "Sb 5p": 0.12}}, "structure": {"cell": {"a": 8.004, "c": 9.794}, "sites": [["Hf", "3a", 0, 0, 0], ["Zr", "9b", 0.0248, 0.7619, 0.4748], ["Sb", "3a", 0, 0, 0.6992], ["Sb", "9b", 0.1044, 0.3946, 0.9085]], "relaxed_in": "r²SCAN", "starting_structure": "a guess, made by putting other elements into another crystal's structure, and relaxing or resizing it with learned potentials"}, "ground_state": {"method": "r²SCAN", "program": "our DFT code", "energy_above_hull_meV_per_atom": 16, "magnetic_order": "none"}, "notes_on_the_results": {"notes": ["Within 1.5 eV of the Fermi level the density of states, per eV and atom and averaged over about 0.1 eV, is highest (1.19) at −1.30 eV. It stays above half of that from −1.88 to −0.98 eV, which reaches beyond those 1.5 eV. Within 1.5 eV of the Fermi level it is lowest (0.35) at +0.55 eV."]}, "run_times": {"this_property": ["Our DFT code, r²SCAN single point with density of states (8 atoms, 7×7×7 k-mesh, 12×12×12 k-mesh for the density of states): 54 s on 16 vCPUs (AMD EPYC)."]}}